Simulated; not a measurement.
{"reaction": "ScCl3 + CH3CH(CH3)OH → Sc(CH3CH(CH3)O)Cl2 + HCl", "what": "Protolysis in the gas: the CH3CH(CH3)O of CH3CH(CH3)OH takes the place of Cl on Sc, and that leaves with its H.", "abbreviations": {"CH3CH(CH3)O": "isopropoxide"}, "about": "One reaction of two uncharged molecules in the gas. The first is a precursor for atomic layer or chemical vapour deposition, a fragment of one or the product of its earlier exchanges, and the other a co-reactant, etchant, by-product or radical that it may meet. Such reactions run where doses overlap, and are only analogues of those on a surface. The reaction was listed by rule, so the same pair may react faster in another way, and its molecules may never have been made. Each is taken as a monomer, though some, such as BH3 and many of Al's, dimerise. Formulas show which atoms are joined, and no multiple bonds.", "method": {"program": "PySCF 2.15.1, in Gaussian basis sets with density fitting. Elements beyond Kr have scalar-relativistic core potentials, and lighter ones no relativity.", "search": "The learned potential OrbMol-v2 searched each molecule's shapes, conformers and spins. It sought the path from random guesses with the bonds half made, and by drawing the free molecules together, and followed each saddle down on both sides. Isomers of one complex are taken to interconvert freely.", "structures": "The lowest few forms of each molecule and the lowest path's saddles were relaxed in ωB97X-D3(BJ), in def2-TZVP with def2-SVP on C and H. So were that path's intermediates, and the reactants' complex and the deepest one where the potential binds them by over 34 kJ/mol, in one whole spin. That functional also gave the harmonic vibrations (by finite differences), the dipoles, the Mayer bond orders and the Hirshfeld charges, whose free atoms are spherical, spin-restricted Hartree–Fock ones.", "energies": "Single points on those structures in def2-TZVPD, with no counterpoise correction. ωB97M-V is the main method, and each molecule has the spin that is lowest in it. Open shells are unrestricted, and so is a singlet saddle, pair's complex or molecule with a partly filled d shell, where ωB97X-D3(BJ) finds that lower. Those states were tested for stability only in that functional, from which the others start. The d⁰ molecules of Cr, Ru and Os were tested too, unless a doubt says otherwise, but are taken as open shells only where all four functionals prefer that by 8 kJ/mol or more, since exact exchange favours it. Other singlet molecules are restricted and untested. r²SCAN has no exact exchange, and usually puts barriers too low. Spin–orbit coupling is left out, but for the levels of free O, OH and halogen atoms, which are from separate first-order PBE0 runs in our DFT code.", "CCSD(T)": "On restricted Hartree–Fock orbitals with a frozen core, in def2-TZVPP, plus MP2's change on going to def2-QZVPP. It isn't extrapolated to a complete basis. Transition metals' outer s and p shells, and the d shells of Ga to Br and In to I, are correlated in these valence bases with no counterpoise correction, which overbinds their saddles and complexes (by up to 26 kJ/mol, or 39%, in a few tests in MP2).", "thermal_terms": "Ideal gases at 1 bar, of rigid rotors with unscaled harmonic vibrations, each in one conformer. The entropy of modes under about 100 cm⁻¹ is damped by Grimme's formula. All the methods share these terms.", "rates": "Transition-state theory from the free reactants over each saddle, with Eckart's tunnelling. That is in series with their meeting, as hard spheres 5 Å across, and with the products' parting, by detailed balance with such a meeting (or for a single product, with its falling apart at kT/h). They're forward rates, in the limit of high pressure, with any complex in a steady state. An error of 10 kJ/mol changes one eightfold at 300 °C. The shared entropies' error can be tenfold too, and isn't in the spread."}, "known_errors": ["Against measurements on small molecules, ωB97M-V missed three of our five marks. Its reaction enthalpies are off by 7 kJ/mol on average (8%) in 27 cases with no transition metal, which passed, and by 20 (24%) in 14 with one, which missed. Its 16 rates of abstraction are off threefold on average, which passed. Its 12 other rates are off twentyfold, and their changes between like cases by 106%, which missed. The worst are its only two of transition metals: Ti(NMe2)4 with NH3 is ten million times too slow, for no known reason, and Fe(CO)4 with H2, which changes spin, 20,000 times too fast. Its 20 activation energies are off by 7 kJ/mol (42%), which missed. In that order CCSD(T), which lacks that Ti case, is off by 6%, 16%, elevenfold, eightfold and 21%. Four more cases have no calculated rate. Nearly all the rates are of silanes and germanes, and none is of Mo, W, Ru, Rh or Ir, nor of an exchange between centres, a silylation, an addition to an oxo or a transfer of O.", "In 47 random cases with a rate, most of them small, a separate search from other random starts gave one over ten times higher in 1 (2%), by 300,000 times, and over ten times lower in 2.", "DFT refines only the potential's lowest saddle for a stage, unless that fails. "], "molecules": {"ScCl3": {"spin": "singlet", "reacting_bonds": ["Sc–Cl 2.27 Å, order 1.09"], "charges_e": ["Sc +0.70"], "dipole_D": 0.01, "symmetry_number": 6}, "CH3CH(CH3)OH": {"spin": "singlet", "reacting_bonds": ["H–O 0.96 Å, order 0.98"], "dipole_D": 1.7, "symmetry_number": 1}, "Sc(CH3CH(CH3)O)Cl2": {"spin": "singlet", "reacting_bonds": ["Sc–O 1.82 Å, order 1.05"], "charges_e": ["Sc +0.72"], "dipole_D": 3.9, "symmetry_number": 1}, "HCl": {"spin": "singlet", "reacting_bonds": ["H–Cl 1.28 Å, order 0.99"], "dipole_D": 1.26, "symmetry_number": 1}}, "reaction_enthalpy_at_298_K_kJ_mol": {"ωB97M-V": 6.9, "PW6B95-D3(BJ)": 8.5, "PBE0-D3(BJ)": 10.3, "r²SCAN-D4": 9.0, "CCSD(T)": 3.3, "range": "7.0 kJ/mol, of values near zero", "signs": "agree"}, "of_which_zero_point_kJ_mol": -11.3, "reaction_entropy_at_298_K_J_mol_K": -15.6, "ωB97M-V_reaction_free_energy_at_1_bar_kJ_mol": {"100 °C": 13.3, "200 °C": 15.7, "300 °C": 18.1, "400 °C": 20.4}, "paths": [{"whole_spin": "singlet", "tries": 80, "path": "The lowest found. A lower one may exist.", "stages": [{"no_barrier": "On the potential the free products can fall together into the reactants' complex with no barrier. ωB97X-D3(BJ) single points at 21 places on that approach, from +2 to -186 kJ/mol over those molecules in their lowest spins, show none over 4 kJ/mol, though one between two of them wouldn't show, and that functional and basis tend to bind more than ωB97M-V does."}], "lowest_complexes_found": [{"what": "the reactants' complex", "enthalpy_over_the_free_reactants_at_298_K_kJ_mol": {"ωB97M-V": -152.2, "PW6B95-D3(BJ)": -148.0, "PBE0-D3(BJ)": -148.8, "r²SCAN-D4": -149.0, "range": "4.2 kJ/mol, 3% of their mean size", "signs": "agree"}, "entropy_at_298_K_J_mol_K": -163.4, "parting": ["Sc–Cl 2.30 Å, order 1.01", "H–O 0.97 Å, order 0.94"], "forming": ["Sc–O 2.13 Å, order 0.35", "H–Cl 2.97 Å, order 0.00"], "charge_on_the_first_reactants_atoms_e": -0.34}]}], "rates": {"no_saddle": "The methods enter only by the reaction's free energy, so their agreement says nothing of the rate's error.", "°C": [100, 200, 300, 400], "log10_rate_constant_cm3_per_molecule_and_s": {"ωB97M-V": [-11.3, -11.1, -11.0, -10.9], "PW6B95-D3(BJ)": [-11.5, -11.3, -11.1, -11.0], "PBE0-D3(BJ)": [-11.7, -11.5, -11.3, -11.1], "r²SCAN-D4": [-11.6, -11.3, -11.2, -11.0], "CCSD(T)": [-10.8, -10.7, -10.7, -10.6], "range": [0.9, 0.8, 0.6, 0.5]}, "ωB97M-V_log10_chance_per_collision": [-1.8, -1.7, -1.6, -1.5], "ωB97M-V_limited_at_300_°C_by": "the products' parting, so this is only a ceiling, and the need to line up can make the real rate far lower"}, "doubts": ["Some of these results are doubtful; see the notes after them."], "notes_on_the_results": {"doubts": ["At 100 °C and 1 bar a complex's free energy in ωB97M-V is 90 kJ/mol under both the free reactants' and the products'. So once collisions have cooled it the pair can be held there, and the products may come far more slowly than this rate, which counts only free reactants."]}, "run_times": ["search over shapes, conformers and spins, with the learned potential OrbMol-v2, 4 runs (2 to 14 atoms): 10 to 26 s each on 4 vCPUs (AMD EPYC, Intel Xeon).", "ωB97X-D3(BJ) relaxations and vibrations, and single points in four functionals, in PySCF, 2 runs (4 to 14 atoms): 77 to 759 s each on 8 vCPUs (AMD EPYC).", "ωB97X-D3(BJ) relaxations and vibrations, and single points in four functionals, in PySCF, 2 runs (2 to 12 atoms): 8 to 201 s each on 4 vCPUs (AMD EPYC).", "search for a reaction's path, with the learned potential OrbMol-v2 (16 atoms): 316 s on 16 vCPUs (AMD EPYC).", "ωB97X-D3(BJ) single points along a path, in PySCF (16 atoms): 401 s on 8 vCPUs (AMD EPYC).", "ωB97X-D3(BJ) relaxation of a complex, its vibrations, and single points in four functionals, in PySCF (16 atoms): 1,180 s on 8 vCPUs (Intel Xeon).", "CCSD(T) in a triple-zeta basis, and MP2 in that and a quadruple-zeta one, in PySCF, 2 runs (4 to 12 atoms): 182 to 253 s each on 8 vCPUs (AMD EPYC, Intel Xeon).", "CCSD(T) in a triple-zeta basis, and MP2 in that and a quadruple-zeta one, in PySCF (14 atoms): 3,265 s on 16 vCPUs (Intel Xeon).", "CCSD(T) in a triple-zeta basis, and MP2 in that and a quadruple-zeta one, in PySCF (2 atoms): 4 s on 4 vCPUs (AMD EPYC)."]}